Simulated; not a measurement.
{"series": "Wet etching by HF₂⁻, with no further water molecules: MH–H with two M′H₃ groups", "what_changes": "the elements M and M′", "about": "These values are gathered from the members' own records, and the series may have further members that aren't given here. A pair of members is compared in the methods that have both. The methods disagree on it if two put it in opposite orders, each by more than any stated margin, and it's otherwise too close to tell if one is within that margin. Signs are counted likewise. A percentage is null where the mean size is within the margin. Agreement between methods doesn't show that they're right.", "quantities": [{"quantity": "the free-energy barrier at 25 °C, in kJ/mol, as the largest rise from the separate reactants, their complex or an intermediate", "methods_and_checks": ["Each cluster is a free molecule, whose name gives the bond that breaks after a dash, or as atoms 1 and 2 of its SMILES, and one step's rate isn't a film's etch rate. The functionals' values are def2-TZVPD single points by PySCF 2.15.1, in SMD water unless another continuum is named, on B3LYP-D4's structures, which a learned potential proposed, and with B3LYP-D4's vibrations. Any CCSD(T) is Psi4 1.11's DLPNO, with MP2's correction to the basis limit and ωB97M-V's solvation. The separate reactants are the cluster alone, and the etchant with its waters, each at 1 mol/L but for water, which is pure. Every method's barrier is along the path whose top is the lowest found by ωB97M-V, though it may start from a minimum beside that path, and every method's highest free energy is on that same path, which needn't be the lowest by the other methods. These calculations missed their check against measurements. ωB97M-V's barriers are 13 kJ/mol (17%) off on average for molecules in water, and order 49 of 53 clearly different pairs rightly, but its differences are about as far off as the measured ones are large. Against films' etch rates it's 27 kJ/mol (30%) off for Si, Ge and their compounds, and 44 (54%) too low for metals' oxides. It orders only 24 of 35 clear pairs of films rightly, and wrongly makes nitride faster than silica in dilute HF, and Ge slower than Si in H₂O₂.", "The continuum alone hydrates a small ion too weakly, so with few waters the separate reactants lie too high, by tens of kJ/mol where there are none, and the levels above them are too low. The barrier can still be much higher, with so little water to carry a proton or hydrate the group that leaves."], "members": [{"member": "SiH(SiH₃)₂–H", "note": "Associative.", "ωB97M-V": 75.1, "PBE0-D3(BJ)": 83.4, "r²SCAN-D4": 78.9, "LC-ωPBE-D3(BJ)": 91.0, "CCSD(T)": 79.4, "ωB97M-V in C-PCM": 77.4}, {"member": "GeH(GeH₃)₂–H", "note": "Direct.", "ωB97M-V": 125.3, "PBE0-D3(BJ)": 124.6, "r²SCAN-D4": 111.3, "LC-ωPBE-D3(BJ)": 134.4, "ωB97M-V in C-PCM": 125.6}], "agreement": {"margin": 4.0, "all methods": {"on_each_member's_sign": {"agree": 2, "disagree": 0}, "on_each_pair's_order": {"agree": 1, "disagree": 0}}, "PBE0-D3(BJ) against ωB97M-V": {"on_each_member's_sign": {"agree": 2, "disagree": 0}, "on_each_pair's_order": {"agree": 1, "disagree": 0}, "mean_difference": 3.8, "mean_absolute_difference_as_percent_of_the_mean_size": 4.5, "mean_absolute_difference_in_changes_between_members_as_percent_of_their_mean_size": 17.9}, "r²SCAN-D4 against ωB97M-V": {"on_each_member's_sign": {"agree": 2, "disagree": 0}, "on_each_pair's_order": {"agree": 1, "disagree": 0}, "mean_difference": -5.1, "mean_absolute_difference_as_percent_of_the_mean_size": 8.9, "mean_absolute_difference_in_changes_between_members_as_percent_of_their_mean_size": 35.5}, "LC-ωPBE-D3(BJ) against ωB97M-V": {"on_each_member's_sign": {"agree": 2, "disagree": 0}, "on_each_pair's_order": {"agree": 1, "disagree": 0}, "mean_difference": 12.5, "mean_absolute_difference_as_percent_of_the_mean_size": 12.5, "mean_absolute_difference_in_changes_between_members_as_percent_of_their_mean_size": 13.5}, "ωB97M-V in C-PCM against ωB97M-V": {"on_each_member's_sign": {"agree": 2, "disagree": 0}, "on_each_pair's_order": {"agree": 1, "disagree": 0}, "mean_difference": 1.3, "mean_absolute_difference_as_percent_of_the_mean_size": 1.3, "mean_absolute_difference_in_changes_between_members_as_percent_of_their_mean_size": 4.0}}}, {"quantity": "the path's highest free energy above the separate reactants at 25 °C, in kJ/mol", "methods_and_checks": ["Each cluster is a free molecule, whose name gives the bond that breaks after a dash, or as atoms 1 and 2 of its SMILES, and one step's rate isn't a film's etch rate. The functionals' values are def2-TZVPD single points by PySCF 2.15.1, in SMD water unless another continuum is named, on B3LYP-D4's structures, which a learned potential proposed, and with B3LYP-D4's vibrations. Any CCSD(T) is Psi4 1.11's DLPNO, with MP2's correction to the basis limit and ωB97M-V's solvation. The separate reactants are the cluster alone, and the etchant with its waters, each at 1 mol/L but for water, which is pure. Every method's barrier is along the path whose top is the lowest found by ωB97M-V, though it may start from a minimum beside that path, and every method's highest free energy is on that same path, which needn't be the lowest by the other methods. These calculations missed their check against measurements. ωB97M-V's barriers are 13 kJ/mol (17%) off on average for molecules in water, and order 49 of 53 clearly different pairs rightly, but its differences are about as far off as the measured ones are large. Against films' etch rates it's 27 kJ/mol (30%) off for Si, Ge and their compounds, and 44 (54%) too low for metals' oxides. It orders only 24 of 35 clear pairs of films rightly, and wrongly makes nitride faster than silica in dilute HF, and Ge slower than Si in H₂O₂.", "The continuum alone hydrates a small ion too weakly, so with few waters the separate reactants lie too high, by tens of kJ/mol where there are none, and the levels above them are too low. The barrier can still be much higher, with so little water to carry a proton or hydrate the group that leaves."], "members": [{"member": "SiH(SiH₃)₂–H", "ωB97M-V": 75.1, "PBE0-D3(BJ)": 83.4, "r²SCAN-D4": 78.9, "LC-ωPBE-D3(BJ)": 91.0, "CCSD(T)": 79.4, "ωB97M-V in C-PCM": 77.4}, {"member": "GeH(GeH₃)₂–H", "ωB97M-V": 125.3, "PBE0-D3(BJ)": 124.6, "r²SCAN-D4": 111.3, "LC-ωPBE-D3(BJ)": 134.4, "ωB97M-V in C-PCM": 125.6}], "agreement": {"margin": 4.0, "all methods": {"on_each_member's_sign": {"agree": 2, "disagree": 0}, "on_each_pair's_order": {"agree": 1, "disagree": 0}}, "PBE0-D3(BJ) against ωB97M-V": {"on_each_member's_sign": {"agree": 2, "disagree": 0}, "on_each_pair's_order": {"agree": 1, "disagree": 0}, "mean_difference": 3.8, "mean_absolute_difference_as_percent_of_the_mean_size": 4.5, "mean_absolute_difference_in_changes_between_members_as_percent_of_their_mean_size": 17.9}, "r²SCAN-D4 against ωB97M-V": {"on_each_member's_sign": {"agree": 2, "disagree": 0}, "on_each_pair's_order": {"agree": 1, "disagree": 0}, "mean_difference": -5.1, "mean_absolute_difference_as_percent_of_the_mean_size": 8.9, "mean_absolute_difference_in_changes_between_members_as_percent_of_their_mean_size": 35.5}, "LC-ωPBE-D3(BJ) against ωB97M-V": {"on_each_member's_sign": {"agree": 2, "disagree": 0}, "on_each_pair's_order": {"agree": 1, "disagree": 0}, "mean_difference": 12.5, "mean_absolute_difference_as_percent_of_the_mean_size": 12.5, "mean_absolute_difference_in_changes_between_members_as_percent_of_their_mean_size": 13.5}, "ωB97M-V in C-PCM against ωB97M-V": {"on_each_member's_sign": {"agree": 2, "disagree": 0}, "on_each_pair's_order": {"agree": 1, "disagree": 0}, "mean_difference": 1.3, "mean_absolute_difference_as_percent_of_the_mean_size": 1.3, "mean_absolute_difference_in_changes_between_members_as_percent_of_their_mean_size": 4.0}}}]}